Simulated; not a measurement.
{"series": "Selective deposition: Hf(NMe₂)₄ [tetrakis(dimethylamido)hafnium] on a layer of OctSH [1-octanethiol] on each surface", "what_changes": "the surface", "about": "These values are gathered from the members' own records, and the series may have further members that aren't given here. A pair of members is compared in the methods that have both. The methods disagree on it if two put it in opposite orders, each by more than any stated margin, and it's otherwise too close to tell if one is within that margin. Signs are counted likewise. A percentage is null where the mean size is within the margin. Agreement between methods doesn't show that they're right.", "quantities": [{"quantity": "the whole precursor's adsorption energy on the full layer, in eV", "methods_and_checks": ["Plane-wave PAW DFT on slabs in the DFT code. Learned potentials proposed the structures, r²SCAN+rVV10 converged them, and any other method is a single point on those. Energies have no zero-point terms. Each member has the fastest of its searched reactions, by transition-state theory at 250 °C and 10 Pa, so the sort can change along the series. A product can fall back until its by-product leaves, or until a further step uses it up, which is assumed to take a second. An H atom that splits off an arriving molecule on a metal is assumed not to return. The layer is one packing in a small periodic cell, on an ideal slab, and a missing molecule repeats in every cell. A real layer has a range of gaps, and boundaries and dirt, and can spread aside to make room. A co-reactant can also change it, as by hydrolysing a silane's remaining ligands. So these numbers don't say whether a real film grows. No barrier in a layer has been checked against a measurement. Forty cases on layers were searched again, from another seed and with twice the effort. In r²SCAN+rVV10, 76 bound states moved by 0.06 eV on average (5% of the binding), and three were lower by 0.2 to 0.9 eV. 126 reactions' tops moved by 0.15 eV (13% of their mean distance from the gas's level): 12 were lower by 0.2 to 1.3 eV, and 14 higher by 0.2 to 1.0. So the fastest rate at 250 °C moved over a hundredfold on 17 of 75 faces. Both searches share their potentials and their rules for sites, and can miss the same path. These are calculated steps on ideal slabs, and no forecast of whether or where a film grows, even where the methods agree. A rule that we built on such steps called 22 of 50 published cases of selective deposition rightly (44%), where always saying “no selectivity” gets 25."], "members": [{"member": "amorphous HfO₂ with 6.7 OH per nm²", "r²SCAN+rVV10": -0.67, "rev-vdW-DF2": -0.58, "optB88-vdW": -0.9, "HSE06-D3(BJ)": -0.65, "ωB97M-V": -0.76}, {"member": "bare Ru(0001)", "r²SCAN+rVV10": -0.5, "rev-vdW-DF2": -0.44, "optB88-vdW": -0.7}]}, {"quantity": "the energy of the fastest reaction's top on the full layer, from the reactants, in eV", "methods_and_checks": ["Plane-wave PAW DFT on slabs in the DFT code. Learned potentials proposed the structures, r²SCAN+rVV10 converged them, and any other method is a single point on those. Energies have no zero-point terms. Each member has the fastest of its searched reactions, by transition-state theory at 250 °C and 10 Pa, so the sort can change along the series. A product can fall back until its by-product leaves, or until a further step uses it up, which is assumed to take a second. An H atom that splits off an arriving molecule on a metal is assumed not to return. The layer is one packing in a small periodic cell, on an ideal slab, and a missing molecule repeats in every cell. A real layer has a range of gaps, and boundaries and dirt, and can spread aside to make room. A co-reactant can also change it, as by hydrolysing a silane's remaining ligands. So these numbers don't say whether a real film grows. No barrier in a layer has been checked against a measurement. Forty cases on layers were searched again, from another seed and with twice the effort. In r²SCAN+rVV10, 76 bound states moved by 0.06 eV on average (5% of the binding), and three were lower by 0.2 to 0.9 eV. 126 reactions' tops moved by 0.15 eV (13% of their mean distance from the gas's level): 12 were lower by 0.2 to 1.3 eV, and 14 higher by 0.2 to 1.0. So the fastest rate at 250 °C moved over a hundredfold on 17 of 75 faces. Both searches share their potentials and their rules for sites, and can miss the same path. These are calculated steps on ideal slabs, and no forecast of whether or where a film grows, even where the methods agree. A rule that we built on such steps called 22 of 50 published cases of selective deposition rightly (44%), where always saying “no selectivity” gets 25."], "members": [{"member": "amorphous HfO₂ with 6.7 OH per nm²", "note": "[C₈H₁₇S]* + Hf(NMe₂)₄ → NMe₂* + [C₈H₁₇S]Hf(NMe₂)₃, where the inhibitor's group is in square brackets. Its top is a constrained structure, and no saddle. Somewhere on its path other bonds changed too, or an inhibitor was pushed up.", "r²SCAN+rVV10": 1.95, "rev-vdW-DF2": 2.45, "optB88-vdW": 2.01, "HSE06-D3(BJ)": 2.04, "ωB97M-V": 1.59}, {"member": "bare Ru(0001)", "note": "Hf(NMe₂)₄ → C₈H₂₃HfN₄* + H*, by C–H scission. Its top is a constrained structure, and no saddle. Somewhere on its path inhibitors have moved across the face, with no barrier calculated for that.", "r²SCAN+rVV10": 4.87, "rev-vdW-DF2": 5.95, "optB88-vdW": 5.57}]}, {"quantity": "the whole precursor's adsorption energy on the layer with one molecule missing, in eV", "methods_and_checks": ["Plane-wave PAW DFT on slabs in the DFT code. Learned potentials proposed the structures, r²SCAN+rVV10 converged them, and any other method is a single point on those. Energies have no zero-point terms. Each member has the fastest of its searched reactions, by transition-state theory at 250 °C and 10 Pa, so the sort can change along the series. A product can fall back until its by-product leaves, or until a further step uses it up, which is assumed to take a second. An H atom that splits off an arriving molecule on a metal is assumed not to return. The layer is one packing in a small periodic cell, on an ideal slab, and a missing molecule repeats in every cell. A real layer has a range of gaps, and boundaries and dirt, and can spread aside to make room. A co-reactant can also change it, as by hydrolysing a silane's remaining ligands. So these numbers don't say whether a real film grows. No barrier in a layer has been checked against a measurement. Forty cases on layers were searched again, from another seed and with twice the effort. In r²SCAN+rVV10, 76 bound states moved by 0.06 eV on average (5% of the binding), and three were lower by 0.2 to 0.9 eV. 126 reactions' tops moved by 0.15 eV (13% of their mean distance from the gas's level): 12 were lower by 0.2 to 1.3 eV, and 14 higher by 0.2 to 1.0. So the fastest rate at 250 °C moved over a hundredfold on 17 of 75 faces. Both searches share their potentials and their rules for sites, and can miss the same path. These are calculated steps on ideal slabs, and no forecast of whether or where a film grows, even where the methods agree. A rule that we built on such steps called 22 of 50 published cases of selective deposition rightly (44%), where always saying “no selectivity” gets 25."], "members": [{"member": "amorphous HfO₂ with 6.7 OH per nm²", "r²SCAN+rVV10": -0.73, "rev-vdW-DF2": -0.7, "optB88-vdW": -1.07, "HSE06-D3(BJ)": -0.77, "ωB97M-V": -0.81}, {"member": "bare Ru(0001)", "r²SCAN+rVV10": -0.62, "rev-vdW-DF2": -0.55, "optB88-vdW": -0.84}]}, {"quantity": "the energy of the fastest reaction's top on the layer with one molecule missing, from the reactants, in eV", "methods_and_checks": ["Plane-wave PAW DFT on slabs in the DFT code. Learned potentials proposed the structures, r²SCAN+rVV10 converged them, and any other method is a single point on those. Energies have no zero-point terms. Each member has the fastest of its searched reactions, by transition-state theory at 250 °C and 10 Pa, so the sort can change along the series. A product can fall back until its by-product leaves, or until a further step uses it up, which is assumed to take a second. An H atom that splits off an arriving molecule on a metal is assumed not to return. The layer is one packing in a small periodic cell, on an ideal slab, and a missing molecule repeats in every cell. A real layer has a range of gaps, and boundaries and dirt, and can spread aside to make room. A co-reactant can also change it, as by hydrolysing a silane's remaining ligands. So these numbers don't say whether a real film grows. No barrier in a layer has been checked against a measurement. Forty cases on layers were searched again, from another seed and with twice the effort. In r²SCAN+rVV10, 76 bound states moved by 0.06 eV on average (5% of the binding), and three were lower by 0.2 to 0.9 eV. 126 reactions' tops moved by 0.15 eV (13% of their mean distance from the gas's level): 12 were lower by 0.2 to 1.3 eV, and 14 higher by 0.2 to 1.0. So the fastest rate at 250 °C moved over a hundredfold on 17 of 75 faces. Both searches share their potentials and their rules for sites, and can miss the same path. These are calculated steps on ideal slabs, and no forecast of whether or where a film grows, even where the methods agree. A rule that we built on such steps called 22 of 50 published cases of selective deposition rightly (44%), where always saying “no selectivity” gets 25."], "members": [{"member": "amorphous HfO₂ with 6.7 OH per nm²", "note": "Hf(NMe₂)₄ → HfC₈H₂₄N₄(H)*, with what it took from the face in brackets. Its top is a constrained structure, and no saddle. Somewhere on its path other bonds changed too, or an inhibitor was pushed up.", "r²SCAN+rVV10": -0.31, "rev-vdW-DF2": 0.13, "optB88-vdW": -0.4, "HSE06-D3(BJ)": -0.12, "ωB97M-V": -0.53}, {"member": "bare Ru(0001)", "note": "Hf(NMe₂)₄ → C₈H₂₃HfN₄* + H*, by C–H scission. Its top is a constrained structure, and no saddle.", "r²SCAN+rVV10": 2.39, "rev-vdW-DF2": 2.91, "optB88-vdW": 2.59}]}]}